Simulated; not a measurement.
{"film": "amorphous In–Ga–Zn oxide (In:Ga:Zn = 1:3:2)", "defect": "an oxygen vacancy", "series": "Oxygen vacancies in amorphous In–Ga–Zn oxide (In:Ga:Zn = 1:3:2), from site to site", "method": "Plane-wave PAW DFT in our DFT code, at the one k-point (¼, ¼, ¼) and at the film's own fixed lattice. r²SCAN found the structures, with the middle of a smooth cutoff at 330 eV in the searches and then at 540 eV. HSE06, DD-PBE0 and HISS are single points at those structures, at 510 eV. DD-PBE0 has 1/ε∞ = 0.294 of exact exchange, by the film's calculated ε∞, and HISS is a double range-separated hybrid. An even number of electrons was relaxed without spin, and then tested for a lower magnetic state in r²SCAN, but in the hybrids only at saddles with a narrow gap. \"HSE06, relaxed\" is no single point, but has each structure converged again in HSE06. At each charge DFT relaxed starting structures about the site, and for a full shell that stayed there a learned potential proposed more. The lowest form at the site was taken, which needn't be the lowest in the cell. Where hops were searched, it then settled, step by step, into any lower minimum that it reaches with its electrons kept, either over less than 0.2 eV or, if that minimum is no hop away, by a way no higher than its lowest hop. Values are for the settled form unless they say otherwise. A vacancy lies at that O site of the perfect film which is left over when all O are matched to those by the least movement, so it can move while trapped electrons stay on some of the same metals. An ionised one often settles at another site, and its main level then includes that move. Annealing, which wasn't done, would let an ionised one find lower sites and the glass close up further about it, and so raise its levels. A hop moves an O or H by over 1.5 Å to another site, or changes what an H is bonded to. It keeps any trapped electrons at every minimum and saddle on its way, and in r²SCAN has a barrier back of at least 0.15 eV. Its barrier is r²SCAN's highest saddle over the start, with no zero-point energy or correction for images. Where it has several, those within 0.1 eV of that one were tested too, and some lower ones, as where its prefactor is large. Its rate adds the waiting time over any of them that lengthens the wait by a quarter or more in some method. An untested one may still be the slowest. A rate is along that one way, and counts no time in any minimum but the start. A hop's end may fall further. A single hop may be undone, so these aren't the activation energies of diffusion. Climbing-image nudged elastic bands (NEBs) ran towards the likeliest neighbouring minima. A saddle was sought at each hump, and any that converged was relaxed down both sides, until saddles, or NEBs with no hump, joined the two ends, or a few rounds had run. The lowest hops found are given, with each sort of end in turn. Rates are from harmonic transition-state theory with quantum modes and no thermal expansion, times Skodje and Truhlar's tunnelling factor for a parabolic barrier. A prefactor is one saddle's rate divided by exp(−barrier/kT), so it includes the zero-point energy, which the barrier leaves out. Every method's rate has r²SCAN's prefactor, in which any other mode within 15 cm⁻¹ of zero counts as 15. The modes are the whole cell's, at the lower cutoff. Structures and charges are r²SCAN's. In, Ga and Zn count as bonded to O within 2.65, 2.35 and 2.5 Å, and to H within 2.45, 2.2 and 2.25. A bond to O is broken or made if it passes that by 0.15 Å on both sides. Coordinates are in Å from the O, the vacant site, the H or the middle of two H.", "film's_making": "The film is modelled by 8 cubic, periodic and stoichiometric cells of 168 atoms, with no surface and no hydrogen of their own. A learned potential cooled each from a melt, at 10 K/ps from 1,900 to 700 K, at no pressure. r²SCAN relaxed the cells to zero pressure, though a cube keeps a shear stress of about 1 GPa, and aged them: it put a vacancy (neutral, and +2) or a proton at each O, or a hydride beside each metal atom, relaxed, undid that and relaxed again, and kept any form that was over 0.04 eV lower with no O–O or metal–metal bond. A wider search can still find lower ones. A sputtered or ALD film isn't made so, and its structure may differ.", "known_errors": "At 34 sites r²SCAN's search was repeated with twice the effort and another seed. Of their 50 lowest barriers, 37 stayed within 0.05 eV. The rest moved by a median of 24%, and three several-fold, mostly as the defect began in another form. At the full cutoff and with opposite finite differences, 12 hops' r²SCAN prefactors moved by 0.08 of a decade (root mean square; 20%), but the harmonic approximation itself wasn't tested. Converged again in cells eight times as large, in r²SCAN at the lower cutoff, 61 barriers moved by 0.10 eV (root mean square; 12% of their mean), and most where the defect rearranges the film widely. Nine more had saddles whose filled level lay over r²SCAN's conduction edge or within 0.3 eV of it, and at least four of those ionised. Even with their electrons kept at the defect, the nine fell by 25% on average (17% in HSE06 at those structures), and two by over 75%. At the same structures, 31 r²SCAN barriers differed in VASP by 0.05 eV (root mean square; 6%). Against the RPA at the same structures, 36 barriers of defects with H were on average 12% lower in r²SCAN, and 7 to 8% in HSE06 and DD-PBE0, while HISS's scattered by 12%. For 24 of bare vacancies, the root mean square difference was 5% in HSE06 and DD-PBE0, 10% in r²SCAN and 14% in HISS. ", "lab_check": "We found no measured barrier or rate that is known to be this defect's, so these values are unchecked. Models of films' anneals and transistors' drift that were built on like calculations have missed their tests against measurements.", "cell": {"atoms": "In12 Ga36 Zn24 O96", "side_Å": 12.81, "film's_density_g/cm³": 5.48}, "site": "cell 2, site 167 (InGaZn), an O that was chosen at random, apart from its cell's others, but its defect then led to a lower form of the cell, in which it needn't be a typical one", "charges": [{"charge": "+2", "start": {"vacant_O_site_in_the_perfect_film": {"its_metals_(and_how_many_O_each_has)": "Ga at 1.85 Å (4 O), Zn at 1.86 Å (4 O), In at 2.16 Å (6 O)", "Bader_charge_e": -1.29, "electron's_potential_energy_over_the_mean_at_O_eV": 0.18}}, "search": "13 relaxations at neighbouring places, 43 NEBs and 42 saddles", "hops": [{"hop": "the vacancy moves", "saddles_on_the_way": 3, "at_the_highest": "a rearrangement on the way", "film's_change": {"furthest_move": "O by 3.03 Å", "move_over_0.5_Å": "7 O, 3 Ga, 4 Zn and 2 In", "bonds_broken": "1 In–O, 5 Ga–O and 2 Zn–O", "bonds_made": "2 In–O, 3 Ga–O and 2 Zn–O"}, "saddle": {"its_unstable_mode_moves_most": "O", "moving_O's_metals": "Zn at 1.85 Å (4 O), Zn at 1.86 Å (4 O)", "atoms_within_3.5_Å_of_the_moving_O_xyz": "O 0.00 0.00 0.00; Zn -0.93 -1.60 -0.08; Zn 0.39 0.38 -1.79; Ga 2.66 1.08 0.13; O 1.73 1.91 1.55; O 2.09 1.49 -1.61; Zn -1.68 0.84 2.45; O -1.08 0.07 -3.06; O -2.75 -1.40 -1.02; O 3.22 -0.66 0.02; O -0.27 -0.11 3.38; O 1.46 -2.14 2.22", "imaginary_wavenumber_cm⁻¹": 46}, "end": {"metals_about_the_emptied_site": "InGa2"}, "end_over_the_start_eV": {"r²SCAN": -0.65, "HSE06": -0.68, "DD-PBE0": -0.69, "HISS": -0.81, "HSE06, relaxed": -0.67}, "barrier_eV": {"r²SCAN": 0.52, "HSE06": 0.61, "DD-PBE0": 0.62, "HISS": 0.65, "HSE06, relaxed": 0.62}, "barrier's_range_across_methods": {"eV": 0.13, "percent_of_their_mean": 21}, "zero-point_change_eV": -0.01, "other_saddles_that_slow_it": [{"over_r²SCAN's_highest_eV": {"r²SCAN": -0.09, "HSE06": -0.14, "DD-PBE0": -0.12, "HISS": -0.1}, "imaginary_wavenumber_cm⁻¹": 140, "zero-point_change_eV": -0.03, "prefactor_THz": {"100 °C": 3.7, "250 °C": 3.2, "400 °C": 3.0}}], "rates": {"100 °C": {"prefactor_THz": 11.0, "log10_of_the_rate_per_second": {"r²SCAN": 6.0, "HSE06": 4.8, "DD-PBE0": 4.6, "HISS": 4.2, "HSE06, relaxed": 4.7}, "range_in_decades": 1.7}, "250 °C": {"prefactor_THz": 11.0, "log10_of_the_rate_per_second": {"r²SCAN": 7.9, "HSE06": 7.1, "DD-PBE0": 7.0, "HISS": 6.7, "HSE06, relaxed": 7.0}, "range_in_decades": 1.2}, "400 °C": {"prefactor_THz": 11.0, "log10_of_the_rate_per_second": {"r²SCAN": 8.9, "HSE06": 8.3, "DD-PBE0": 8.2, "HISS": 8.0, "HSE06, relaxed": 8.3}, "range_in_decades": 0.9}}, "notes": ["Its rates count the other saddle given too, while the barrier and the prefactor beside them are those of r²SCAN's highest alone. A height over it is from single points at both saddles, as the search left them, with spin tested only at a narrow gap. Relaxed HSE06 takes HSE06's."]}, {"hop": "the vacancy moves", "saddles_on_the_way": 1, "film's_change": {"furthest_move": "O by 1.82 Å", "move_over_0.5_Å": "2 O and 1 Ga", "bonds_broken": "2 In–O and 1 Ga–O", "bonds_made": "1 Ga–O"}, "saddle": {"its_unstable_mode_moves_most": "O", "moving_O's_metals": "Zn at 1.91 Å (4 O), In at 1.98 Å (4 O)", "atoms_within_3.5_Å_of_the_moving_O_xyz": "O 0.00 0.00 0.00; Zn 0.47 -1.83 0.22; In 1.21 1.40 -0.71; O -1.63 2.12 -0.69; Ga -2.38 0.55 -1.33; O -1.31 -2.74 0.61; O -2.90 -0.16 1.29; O 1.51 -2.60 -1.26; O 2.40 2.07 1.05; Zn -1.27 2.96 1.08; Ga -2.84 -1.81 0.53; O -2.95 -1.22 -1.22; O 1.40 -2.50 1.92; In 1.30 1.64 2.78", "imaginary_wavenumber_cm⁻¹": 115}, "end": {"metals_about_the_emptied_site": "In2Zn"}, "end_over_the_start_eV": {"r²SCAN": 0.1, "HSE06": -0.02, "DD-PBE0": -0.04, "HISS": -0.14, "HSE06, relaxed": -0.02}, "barrier_eV": {"r²SCAN": 0.58, "HSE06": 0.52, "DD-PBE0": 0.51, "HISS": 0.46, "HSE06, relaxed": 0.53}, "barrier's_range_across_methods": {"eV": 0.13, "percent_of_their_mean": 24}, "zero-point_change_eV": 0.03, "rates": {"100 °C": {"prefactor_THz": 3.1, "log10_of_the_rate_per_second": {"r²SCAN": 4.6, "HSE06": 5.4, "DD-PBE0": 5.6, "HISS": 6.3, "HSE06, relaxed": 5.3}, "range_in_decades": 1.7}, "250 °C": {"prefactor_THz": 3.8, "log10_of_the_rate_per_second": {"r²SCAN": 6.9, "HSE06": 7.5, "DD-PBE0": 7.7, "HISS": 8.2, "HSE06, relaxed": 7.5}, "range_in_decades": 1.2}, "400 °C": {"prefactor_THz": 4.1, "log10_of_the_rate_per_second": {"r²SCAN": 8.2, "HSE06": 8.7, "DD-PBE0": 8.8, "HISS": 9.2, "HSE06, relaxed": 8.7}, "range_in_decades": 0.9}}}, {"hop": "the vacancy moves", "saddles_on_the_way": 2, "film's_change": {"furthest_move": "O by 2.28 Å", "move_over_0.5_Å": "6 O, 2 Ga, 4 Zn and 1 In", "bonds_broken": "1 In–O, 2 Ga–O and 4 Zn–O", "bonds_made": "1 In–O, 1 Ga–O and 3 Zn–O"}, "saddle": {"its_unstable_mode_moves_most": "O", "moving_O's_metals": "Ga at 1.77 Å (4 O), In at 2.07 Å (5 O)", "atoms_within_3.5_Å_of_the_moving_O_xyz": "O 0.00 0.00 0.00; Ga -1.75 -0.21 -0.17; In 1.72 0.72 0.90; O -2.01 -0.03 -2.00; O 0.97 -0.13 2.69; O 0.28 2.29 -1.94; O 0.94 2.74 0.98; O -2.51 -1.87 0.15; Ga -1.36 1.62 -2.38; Ga -0.20 3.25 -0.39; Zn 2.11 -2.07 -1.61; Zn 0.57 -1.99 2.73; O 3.16 1.25 -0.55; O -3.37 0.74 0.48", "imaginary_wavenumber_cm⁻¹": 68}, "end": {"metals_about_the_emptied_site": "Ga2Zn"}, "end_over_the_start_eV": {"r²SCAN": 0.23, "HSE06": 0.08, "DD-PBE0": 0.03, "HISS": -0.18, "HSE06, relaxed": 0.06}, "barrier_eV": {"r²SCAN": 1.13, "HSE06": 1.04, "DD-PBE0": 0.99, "HISS": 0.83, "HSE06, relaxed": 1.06}, "barrier's_range_across_methods": {"eV": 0.3, "percent_of_their_mean": 30}, "zero-point_change_eV": 0.06, "rates": {"100 °C": {"prefactor_THz": 2.2, "log10_of_the_rate_per_second": {"r²SCAN": -3.0, "HSE06": -1.7, "DD-PBE0": -1.1, "HISS": 1.1, "HSE06, relaxed": -1.9}, "range_in_decades": 4.1}, "250 °C": {"prefactor_THz": 3.3, "log10_of_the_rate_per_second": {"r²SCAN": 1.6, "HSE06": 2.5, "DD-PBE0": 2.9, "HISS": 4.5, "HSE06, relaxed": 2.3}, "range_in_decades": 2.9}, "400 °C": {"prefactor_THz": 4.0, "log10_of_the_rate_per_second": {"r²SCAN": 4.1, "HSE06": 4.8, "DD-PBE0": 5.2, "HISS": 6.4, "HSE06, relaxed": 4.7}, "range_in_decades": 2.3}}}]}, {"charge": "0", "start": {"vacant_O_site_in_the_perfect_film": {"its_metals_(and_how_many_O_each_has)": "Ga at 1.85 Å (4 O), Zn at 1.86 Å (4 O), In at 2.16 Å (6 O)", "Bader_charge_e": -1.29, "electron's_potential_energy_over_the_mean_at_O_eV": 0.18}, "trapped_electrons": {"of_the_highest_filled_level": "Zn with 2 O has 26% (and gains 0.57 e), In with 5 O has 18% (and gains 0.58 e)", "closest_of_those_metals": "Zn–In at 2.72 Å, against 3.50 in the perfect film"}}, "search": "14 relaxations at neighbouring places, 24 NEBs and 25 saddles", "ionising": "It can give electrons to the conduction band. In r²SCAN the lowest such way found has its top 0.52 eV over the start. That is only an upper bound, and has no rate, since the band lies well over its true edge at this k-point. That way is lower than any hop that was found at this charge, so in r²SCAN it would probably ionise first.", "hops": [{"hop": "the vacancy moves", "saddles_on_the_way": 2, "at_the_highest": "a rearrangement on the way", "film's_change": {"furthest_move": "O by 2.40 Å", "move_over_0.5_Å": "2 O, 2 Zn and 2 In", "bonds_broken": "2 In–O and 1 Zn–O", "bonds_made": "2 In–O, 1 Ga–O and 4 Zn–O"}, "saddle": {"its_unstable_mode_moves_most": "O", "moving_O's_metals": "Zn at 1.90 Å (4 O), In at 2.20 Å (5 O)", "atoms_within_3.5_Å_of_the_moving_O_xyz": "O 0.00 0.00 0.00; Zn 0.20 -1.69 0.85; In 1.78 0.71 -1.09; Ga -1.85 0.44 -1.49; O -1.24 2.19 -1.07; O -2.74 -0.33 1.09; Zn -0.93 2.88 0.76; O -1.25 -2.92 0.40; O -2.60 -1.30 -1.48; In 1.72 1.47 2.44; Ga -2.76 -1.93 0.23; O 2.84 1.68 0.72; In -1.74 0.07 2.91; Zn 1.33 -1.23 -2.91; O -0.65 -1.77 2.88", "imaginary_wavenumber_cm⁻¹": 147}, "end": {"trapped_electrons": {"of_the_highest_filled_level": "In with 4 O has 23% (and gains 0.77 e), In with 5 O has 8% (and gains 0.26 e), Zn with 4 O has 4% (and gains 0.05 e)", "closest_of_those_metals": "In–In at 2.98 Å, against 3.20 in the perfect film"}, "metals_about_the_emptied_site": "In2Zn"}, "end_over_the_start_eV": {"r²SCAN": 0.33, "HSE06": 0.37, "DD-PBE0": 0.44, "HISS": 0.64, "HSE06, relaxed": 0.37}, "barrier_eV": {"r²SCAN": 1.21, "HSE06": 1.27, "DD-PBE0": 1.33, "HISS": 1.45, "HSE06, relaxed": 1.27}, "barrier's_range_across_methods": {"eV": 0.24, "percent_of_their_mean": 19}, "zero-point_change_eV": -0.04, "rates": {"100 °C": {"prefactor_THz": 200.0, "log10_of_the_rate_per_second": {"r²SCAN": -2.0, "HSE06": -2.8, "DD-PBE0": -3.6, "HISS": -5.3, "HSE06, relaxed": -2.8}, "range_in_decades": 3.3}, "250 °C": {"prefactor_THz": 180.0, "log10_of_the_rate_per_second": {"r²SCAN": 2.6, "HSE06": 2.0, "DD-PBE0": 1.5, "HISS": 0.2, "HSE06, relaxed": 2.1}, "range_in_decades": 2.3}, "400 °C": {"prefactor_THz": 170.0, "log10_of_the_rate_per_second": {"r²SCAN": 5.2, "HSE06": 4.7, "DD-PBE0": 4.3, "HISS": 3.3, "HSE06, relaxed": 4.8}, "range_in_decades": 1.8}}}]}], "note_on_the_runs": "A run of rough relaxations has up to four, with the time of all and the steps of the longest.", "run_times": ["rough r²SCAN relaxations of a search, in our DFT code, 15 runs (167 atoms): 104 to 633 s each on 8 vCPUs (AMD EPYC, Intel Xeon).", "rough r²SCAN bands, with their saddles and descents, in our DFT code, 119 runs (167 atoms): 133 to 2,267 s each on 8 vCPUs (AMD EPYC, Intel Xeon).", "r²SCAN saddle search and single point, in our DFT code, 5 runs (167 atoms): 310 to 584 s each on 8 vCPUs (AMD EPYC, Intel Xeon).", "single points in HSE06, DD-PBE0, HISS, with the search for lower states, in our DFT code, 8 runs (167 atoms): 36 to 85 s each on one H200.", "HSE06 saddle search and single point, in our DFT code, 4 runs (167 atoms): 23 to 37 s each on one H200.", "r²SCAN relaxation and single point, in our DFT code, 4 runs (167 atoms): 211 to 284 s each on 8 vCPUs (AMD EPYC).", "HSE06 relaxation and single point, in our DFT code, 4 runs (167 atoms): 20 s each on one H200.", "the whole cell's rough r²SCAN force constants, by finite differences, in our DFT code, 6 runs (167 atoms): 156 to 231 s each on one H200.", "the whole cell's rough r²SCAN force constants, by finite differences, in our DFT code, 2 runs (167 atoms): 182 to 186 s each on one H100.", "single points in r²SCAN, HSE06, DD-PBE0, HISS, with the search for lower states, in our DFT code, 6 runs (167 atoms): 39 to 98 s each on one H100."]}